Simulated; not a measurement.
{"property": "cleavage with guests", "host": "Al", "host_structure": "fcc", "plane": "(1 1 1)", "guest": "Ti on Al sites", "coverage": "3.63 per nm², which is 1 in 4 of the plane's own cells", "series": ["The cleavage of fcc Al on (1 1 1), with guests on Al sites, 1 in 4 cells", "The cleavage of fcc Al on (1 1 1), with Ti on Al sites"], "definition": "The guests lie in an ordered sheet at the cut. The work of separation is the energy to part the crystal at a cut, per unit area, and so is the sum of the two new faces' energies. The rigid one moves the two sides apart with no atom relaxed, and the traction is its slope with the opening. The relaxed work's change for each guest is the guest's energy on the new face less that in the crystal, which is the segregation energy in Rice and Wang's theory of embrittlement. A negative one weakens the crystal. The number of guests is fixed, as in a fast fracture, and every cell is neutral. The relaxed work takes them from their lowest form in the crystal to their lowest on a face, and the rigid one parts the crystal as it has relaxed around them. The rigid values are those of one cut. The cut one layer further along, or one that leaves the guests on the other half, can be weaker. Other defects of the same atoms in the crystal, such as an interstitial guest beside a vacancy, weren't searched, and may be lower. The z axis is the plane's normal, so a slab's upper face is (1 1 1).", "method": "r²SCAN in VASP 6.6.1 (a patched build), on 28 sites that are 16.1 Å thick, in a cell of 5.64 × 5.64 Å at 60°, with about 12.5 Å of vacuum once they're apart. The learned potential PET-MAD ranked the plane's cuts, of which r²SCAN's lowest was taken, and searched the clean faces for a reconstruction in this cell. It then relaxed the guest from the faces' outermost Al sites, and from each sort of Al site in the crystal, in 22 relaxations. r²SCAN relaxed the lowest forms, and every value and structure here is DFT's. In the crystal the plane's lattice and the cell's lean were held, and its height relaxed on the coarser mesh, so the traction at no opening isn't quite zero. Moments were tried with the guest in the crystal and on a face. Proposed forms in which a layer peels off, or a whole dense plane of a clean face slides onto other sites, were left out, since in a metastable crystal they begin another phase. The slab's middle, with 4 of its atoms, was held as in the crystal. The rest was relaxed on 48 k-points, and the energy is on 121 k-points, with Methfessel–Paxton smearing of 0.4 eV and, where its faces differ, a dipole correction. A relaxation had that only if the slab has a gap and its two vacuum levels differ by over 1 eV. The closed cell has the same points in the plane, and its cut was opened by lengthening its third vector, with fewer points along that as it opens, which can move the curve's tail by up to 3% of the work. All values are from plane waves to 600 eV and the PAW datasets Al and Ti_sv_GW. Stresses were corrected for the basis's Pulay stress. The clean cells were run without spin. PBEsol, RPBE and r²SCAN+rVV10 repeated the key energies, and the traction at r²SCAN's peak, as single points on its structures, strained to their own lattices, but for r²SCAN+rVV10, which is on r²SCAN's. The other functionals had the starting moments of r²SCAN's magnetic states, and tried no others. Bader's charges are from critic2. Neighbours are listed out to 3.44 Å, or to 1.22 times the nearest one's distance if that is more, and gaps are those on the k-mesh. There is no spin–orbit coupling, zero-point motion or temperature.", "known_errors": "On the cases calculated so far, the main method missed its check against published measurements, most of them taken from abstracts or at second hand: against solutes' measured enthalpies of segregation to elements' surfaces, the sign was right in 63 of 69. The size was off by 85% (0.33 eV) at the median of 30, and typically 1.7 times the measured one, and the order was right in 87% of the pairs whose measurements differ by over 30%. In a few tests, a finer k-mesh, a thicker slab or single points in a second code, our DFT code, moved a guest's change in the relaxed work by about 0.01 eV, or under 1% of its cell's work. A harder search of 9 random cases moved none by over 0.01 eV. Those forms are included, but a face, or a guest on a site, may have a lower one too. The changes in the rigid work and the traction depend far more on the guest's form, and on how it lies to the cut: with N in AlN, two equally low forms give the first as 0.0 and −1.0 eV. ", "doubts": ["Some of these results are doubtful; see the notes after them."], "change_in_the_relaxed_work_eV_per_guest": {"r2SCAN": 0.31, "PBEsol": 0.41, "RPBE": 0.34, "r2SCAN+rVV10": 0.33}, "agreement_on_that_change": "The methods agree on the sign. They span 0.1 eV, or 29% of their mean size.", "change_in_the_relaxed_work_percent": {"r2SCAN": 9.7, "PBEsol": 12.0, "RPBE": 12.6, "r2SCAN+rVV10": 8.8}, "change_in_the_rigid_work_eV_per_guest": {"r2SCAN": 0.41, "PBEsol": 0.54, "RPBE": 0.46, "r2SCAN+rVV10": 0.43}, "change_in_the_peak_traction_percent": {"r2SCAN": 11.3, "PBEsol": 18.7, "RPBE": 16.4, "r2SCAN+rVV10": 11.7}, "agreement_on_the_traction's_change": "The methods agree on the sign. They span 7.4 percentage points, or 51% of their mean size.", "relaxed_work_of_separation_J_per_m2": {"with_guests": {"r2SCAN": 2.07, "PBEsol": 2.19, "RPBE": 1.704, "r2SCAN+rVV10": 2.4}, "clean": {"r2SCAN": 1.89, "PBEsol": 1.954, "RPBE": 1.514, "r2SCAN+rVV10": 2.2}}, "peak_traction_GPa": {"with_guests": {"r2SCAN": 15.2, "PBEsol": 14.4, "RPBE": 12.6, "r2SCAN+rVV10": 15.6}, "clean": {"r2SCAN": 13.6, "PBEsol": 12.1, "RPBE": 10.8, "r2SCAN+rVV10": 14.0}}, "cut": {"bonds_broken_in_the_cell": "12 Al–Al of 2.82 Å", "outermost_atoms": "4 Al on both faces", "gap_between_its_atomic_planes_ang": 2.3}, "perfect_crystal_r2SCAN": {"space_group": "Fm-3m (225)", "conventional_cell_to_which_the_indices_refer": {"a_ang": 3.988}, "atoms": [{"element": "Al", "neighbours_ang": "12 Al at 2.820", "bader_charge_e": 0.0}]}, "guest_in_the_crystal_r2SCAN": {"distance_from_the_cut's_middle_ang": 1.15, "neighbours_ang": "12 Al at 2.822", "bader_charge_e": 0.89, "expansion_along_the_normal_on_the_coarser_mesh_ang": 0.02, "that_on_the_finer_mesh_estimated_from_its_remaining_stress_ang": 0.07, "starts_on_the_coarser_mesh": [{"start": "one of the search's", "ended": "as the one given"}], "structure": {"cell_ang": [[5.64, 0.0, 0.0], [2.82, 4.884, 0.0], [-2.82, -1.628, 16.14]], "atoms_ang": ["Al 1.410 0.814 1.187", "Al 2.822 1.629 3.462", "Al 4.230 2.442 5.753", "Al 5.640 3.256 8.069", "Al 7.050 4.070 10.360", "Al 8.461 4.885 12.679", "Al 2.821 3.256 1.155", "Al 4.230 4.068 3.462", "Al 5.640 4.885 5.765", "Al 7.050 5.699 8.069", "Al 8.462 6.511 10.372", "Al 9.870 7.325 12.679", "Al 11.280 8.141 14.987", "Al 4.230 0.816 1.155", "Al 5.638 1.629 3.462", "Al 7.050 2.442 5.765", "Al 8.460 3.256 8.069", "Al 9.870 4.073 10.372", "Al 11.279 4.885 12.679", "Al 12.690 5.699 14.987", "Al 5.639 3.256 1.155", "Al 7.050 4.070 3.473", "Al 8.460 4.885 5.765", "Al 9.870 5.699 8.081", "Al 11.278 6.511 10.372", "Al 12.690 7.327 12.647", "Al 14.100 8.141 14.987", "Ti 9.870 5.699 14.987"]}}, "guest_on_a_face_r2SCAN": {"face": "upper", "height_over_the_host's_outermost_atom_ang": -0.25, "neighbours_ang": "3 Al at 2.727, 6 Al at 2.831", "bader_charge_e": 0.9, "work_function_eV": {"upper_face": 4.14, "lower_face": 4.08}, "starts_on_the_coarser_mesh": [{"start": "one of the search's", "ended": "as the one given"}], "structure": {"cell_ang": [[5.64, 0.0, 0.0], [2.82, 4.884, 0.0], [0.0, 0.0, 26.3]], "atoms_ang": ["Al 1.408 0.814 6.218", "Al 2.820 1.629 8.533", "Al 4.229 2.442 10.838", "Al 5.639 3.256 13.158", "Al 7.049 4.070 15.478", "Al 8.457 4.883 17.752", "Al 2.821 3.255 6.207", "Al 4.229 4.068 8.533", "Al 5.635 4.886 10.839", "Al 7.049 5.698 13.158", "Al 8.458 6.513 15.462", "Al 9.869 7.329 17.752", "Al 11.280 8.139 20.184", "Al 4.229 0.817 6.207", "Al 5.637 1.629 8.533", "Al 7.049 2.438 10.839", "Al 8.459 3.256 13.158", "Al 9.869 4.070 15.462", "Al 11.280 4.883 17.752", "Al 12.689 5.700 20.184", "Al 5.636 3.255 6.207", "Al 7.049 4.070 8.532", "Al 8.462 4.886 10.839", "Al 9.869 5.698 13.158", "Al 11.279 6.513 15.462", "Al 12.689 7.326 17.796", "Al 14.097 8.139 20.184", "Ti 9.869 5.698 19.938"]}}, "clean_slab_r2SCAN": {"work_function_eV": 4.08, "largest_move_from_the_crystal's_sites_ang": 0.04}, "rigid_opening_with_guests_r2SCAN": {"columns": ["opening_ang", "energy_J_per_m2", "traction_GPa", "largest_moment_muB"], "rows": ["0 | 0.0 | -0.73 | –", "0.25 | 0.16 | 11.6 | –", "0.45 | 0.432 | 14.9 | –", "0.52 | 0.538 | 15.2 | –", "0.65 | 0.732 | 14.7 | –", "0.9 | 1.068 | 12.2 | –", "1.4 | 1.551 | 7.3 | –", "2.2 | 1.915 | 2.71 | 0.61", "apart | 2.128 | – | 0.65"]}, "rigid_opening_clean_r2SCAN": {"columns": ["opening_ang", "energy_J_per_m2", "traction_GPa"], "rows": ["0 | 0.0 | 0.33", "0.25 | 0.172 | 11.3", "0.45 | 0.427 | 13.6", "0.65 | 0.695 | 12.9", "0.9 | 0.986 | 10.3", "1.4 | 1.387 | 5.84", "2.2 | 1.692 | 2.41", "apart | 1.893 | –"]}, "notes_on_the_results": {"doubts": ["From either of two starts, a single point for PBEsol's value kept under half the moments of the state that it repeats, so it may be another magnetic state's.", "From either of two starts, a single point for RPBE's value kept under half the moments of the state that it repeats, so it may be another magnetic state's."]}, "run_times": ["r²SCAN relaxation of the crystal, in VASP (1 atoms): 97 s on 16 vCPUs (AMD EPYC).", "a search of cuts and their faces on the learned potential PET-MAD (7 atoms): 77 s on 16 vCPUs (AMD EPYC).", "r²SCAN relaxation of a slab, in VASP (7 atoms): 46 s on 16 vCPUs (AMD EPYC).", "r²SCAN relaxation of a slab, from a shake, in VASP (7 atoms): 198 s on 16 vCPUs (AMD EPYC).", "a search of faces in a wider cell on the learned potential PET-MAD (28 atoms): 206 s on 16 vCPUs (AMD EPYC).", "r²SCAN relaxation of a slab, in VASP, 2 runs (28 atoms): 111 to 821 s each on 32 vCPUs (AMD EPYC).", "r²SCAN relaxation of a slab, from a shake, in VASP (28 atoms): 769 s on 32 vCPUs (AMD EPYC).", "a search of a guest's sites on the learned potential PET-MAD (28 atoms): 61 s on 16 vCPUs (AMD EPYC).", "r²SCAN single point of the closed cell, in VASP, 3 runs (28 atoms): 97 to 513 s each on 32 vCPUs (AMD EPYC, Intel Xeon).", "r²SCAN single point of a slab, in VASP, 4 runs (28 atoms): 180 to 975 s each on 32 vCPUs (AMD EPYC, Intel Xeon).", "r²SCAN single point of a partly opened cut, in VASP, 13 runs (28 atoms): 197 to 1,195 s each on 32 vCPUs (AMD EPYC, Intel Xeon).", "PBEsol relaxation of the crystal, in VASP (1 atoms): 20 s on 16 vCPUs (AMD EPYC).", "PBEsol single point of the closed cell, in VASP, 2 runs (28 atoms): 165 to 178 s each on 32 vCPUs (AMD EPYC).", "PBEsol single point of a slab, in VASP, 5 runs (28 atoms): 73 to 540 s each on 32 vCPUs (AMD EPYC, Intel Xeon).", "PBEsol single point of a partly opened cut, in VASP, 2 runs (28 atoms): 100 to 207 s each on 32 vCPUs (AMD EPYC).", "RPBE relaxation of the crystal, in VASP (1 atoms): 23 s on 16 vCPUs (AMD EPYC).", "RPBE single point of the closed cell, in VASP, 2 runs (28 atoms): 101 to 202 s each on 32 vCPUs (AMD EPYC).", "RPBE single point of a slab, in VASP, 5 runs (28 atoms): 60 to 327 s each on 32 vCPUs (AMD EPYC, Intel Xeon).", "RPBE single point of a partly opened cut, in VASP, 2 runs (28 atoms): 137 to 174 s each on 32 vCPUs (AMD EPYC).", "r²SCAN+rVV10 single point of the closed cell, in VASP, 2 runs (28 atoms): 144 to 873 s each on 32 vCPUs (AMD EPYC, Intel Xeon).", "r²SCAN+rVV10 single point of a slab, in VASP, 4 runs (28 atoms): 183 to 819 s each on 32 vCPUs (AMD EPYC).", "r²SCAN+rVV10 single point of a partly opened cut, in VASP, 2 runs (28 atoms): 334 to 382 s each on 32 vCPUs (AMD EPYC, Intel Xeon).", "r²SCAN trial of moments, in VASP, 2 runs (28 atoms): 475 to 535 s each on 32 vCPUs (AMD EPYC).", "r²SCAN relaxation of the crystal with its guest, in VASP (28 atoms): 415 s on 32 vCPUs (AMD EPYC)."]}